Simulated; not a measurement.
{"title": "Ordered monolayers of R–SiMe₂(NMe₂) (R = octadecyl) on α-quartz SiO₂(0001) with 9.7 geminal silanols per nm²", "method": "Plane-wave PAW DFT in VASP 6.6.1, at 0 K with no vibrations. rev-vdW-DF2 relaxed the structures, and r²SCAN+rVV10, optB88-vdW and BEEF-vdW are single points on those. The three vdW-DFs use VASP's recommended PAW datasets at 500 eV, and r²SCAN+rVV10 harder ones at 600 eV. The single points have real-space projectors, a dipole correction and on a metal a finer mesh of k-points than the relaxations. Smearing is Gaussian, of 0.15 eV on a metal and otherwise 0.03, and energies are extrapolated to none. At each density, rigid molecules with extended chains were packed from random starts, the learned potential PET-MAD-S with D3 relaxed and varied the best of those, and DFT relaxed the lowest few. The free molecule is the lowest of up to four conformers, with its chain extended. Where a layer seemed to lie too high it had a further start, which was built from a like layer with another tail or on a like face, or came from a longer search on the potential.", "known_errors": "This kind of calculation missed our marks against measured monolayers, each of which was compared at its measured density, or else at the one with the lowest energy per molecule. For 33 layers the change of work function was off by 0.5 to 0.6 eV (69 to 87%, by the functional), mostly too negative, which is about as poor as guessing one value. Only 8 of those were measured from a clean face, and there rev-vdW-DF2 was off by 0.4 eV (56%). The tilts of 22 were off by 23° (109%), mostly too large. The thicknesses of 13 were off by 18%, and the densities of 18 by 19%, both mostly too small. The energies are unchecked. A second, harder search of 55 random layers found a packing over 0.1 eV lower for 3 of them, by up to 0.3 eV (16%). It moved their changes of work function, which depend strongly on the packing, by about 0.14 eV (12%) on average, and by up to 1.6 eV. Finer k-points moved 16 layers' energies by at most 0.02 eV (0.3% on average). The layer is a perfect crystal with at most three molecules in its cell, on a flat face. So small a cell can space the heads unevenly, which overstates a layer's crowding. A real layer has disordered chains, domains and pinholes, and may rebuild the face, as thiolates do on Cu, Ag and Au by binding adatoms. The search started from the stated form of the head, with acidic protons free to move, so another form may be lower. No barrier to forming the layer, or to its falling apart, was calculated. The energies leave out the entropy that a gas loses on binding, and any solvent, so they don't by themselves say which density forms. ", "face": {"name": "α-quartz SiO₂(0001) with 9.7 geminal silanols per nm²", "made": "The slab was cut from the bulk crystal, with five planes of Si. Its lowest layers are held at the bulk's places, and their cut bonds are capped with OH. Its top was annealed with the learned potential PET-MAD-S 1.6, and r²SCAN+rVV10 then chose among several forms. It keeps the lattice constants of r²SCAN+rVV10, and was relaxed again in each layer's own cell."}, "molecule": {"formula": "C₂₂H₄₉NSi", "smiles": "CN(C)[Si](C)(C)CCCCCCCCCCCCCCCCCC", "R": "octadecyl"}, "equation": "O–H* + R–SiMe₂(NMe₂) → O–SiMe₂R* + HNMe₂", "notation": "* marks what is on the face, and a negative energy is downhill from the clean face and the gas. A tilt is from the face's normal, and the thickness runs from the clean face's highest atom to each molecule's highest, both other than H, and is averaged over the cell's molecules. The change of work function is that of the vacuum level over the face, against that under the slab. It leaves out band bending.", "layers": [{"molecules_per_nm²": 3.25, "area_per_molecule_Å²": 30.8, "molecules_in_the_cell": 2, "k_points": "2×2", "energy_of_the_equation_per_molecule_eV": {"rev-vdW-DF2": -1.49, "r²SCAN+rVV10": -1.6, "optB88-vdW": -2.25, "BEEF-vdW": -1.03}, "energy_per_area_in_rev-vdW-DF2_eV_per_nm²": -4.9, "change_of_work_function_eV": {"rev-vdW-DF2": -1.39, "r²SCAN+rVV10": -1.38, "optB88-vdW": -1.39, "BEEF-vdW": -1.38}, "tilt_of_each_tail_degrees": [54, 53], "thickness_Å": 16.1, "gauche_bonds_within_the_cell's_tails": 0, "each_molecule's_bonds_to_the_face_Å": ["Si–O 1.69", "Si–O 1.70"], "packings_relaxed_with_the_potential": 80, "DFT's_other_packings_above_it_eV_per_molecule": [0.16, 0.18, 0.22]}, {"molecules_per_nm²": 2.44, "area_per_molecule_Å²": 41.0, "molecules_in_the_cell": 2, "k_points": "2×2", "energy_of_the_equation_per_molecule_eV": {"rev-vdW-DF2": -1.71, "r²SCAN+rVV10": -1.78, "optB88-vdW": -2.45, "BEEF-vdW": -1.52}, "energy_per_area_in_rev-vdW-DF2_eV_per_nm²": -4.2, "change_of_work_function_eV": {"rev-vdW-DF2": -0.97, "r²SCAN+rVV10": -0.97, "optB88-vdW": -0.97, "BEEF-vdW": -0.95}, "tilt_of_each_tail_degrees": [65, 62], "thickness_Å": 13.0, "gauche_bonds_within_the_cell's_tails": 0, "each_molecule's_bonds_to_the_face_Å": ["Si–O 1.70", "Si–O 1.70"], "packings_relaxed_with_the_potential": 80, "DFT's_other_packings_above_it_eV_per_molecule": [0.03, 0.1]}, {"molecules_per_nm²": 1.95, "area_per_molecule_Å²": 51.3, "molecules_in_the_cell": 2, "k_points": "2×2", "energy_of_the_equation_per_molecule_eV": {"rev-vdW-DF2": -1.81, "r²SCAN+rVV10": -1.87, "optB88-vdW": -2.52, "BEEF-vdW": -1.67}, "energy_per_area_in_rev-vdW-DF2_eV_per_nm²": -3.5, "change_of_work_function_eV": {"rev-vdW-DF2": -0.9, "r²SCAN+rVV10": -0.9, "optB88-vdW": -0.9, "BEEF-vdW": -0.89}, "tilt_of_each_tail_degrees": [70, 69], "thickness_Å": 10.8, "gauche_bonds_within_the_cell's_tails": 0, "each_molecule's_bonds_to_the_face_Å": ["Si–O 1.70", "Si–O 1.71"], "packings_relaxed_with_the_potential": 80, "DFT's_other_packings_above_it_eV_per_molecule": [0.04, 0.04]}], "between_the_densities": {"molecules_per_nm²_with_the_lowest_energy_per_molecule": {"rev-vdW-DF2": 1.95, "r²SCAN+rVV10": 1.95, "optB88-vdW": 1.95, "BEEF-vdW": 1.95}, "one_density_is_within_0.05_eV_of_the_lowest_in_every_method": true, "energy_of_each_added_molecule_eV": {"from 1.95 to 2.44 per nm²": {"rev-vdW-DF2": -1.3, "r²SCAN+rVV10": -1.4, "optB88-vdW": -2.2, "BEEF-vdW": -0.9}, "from 2.44 to 3.25 per nm²": {"rev-vdW-DF2": -0.8, "r²SCAN+rVV10": -1.0, "optB88-vdW": -1.6, "BEEF-vdW": 0.4}}, "note": "An added molecule's energy is a small difference between two layers, which magnifies their errors several times."}, "structure_of_one_layer": {"molecules_per_nm²": 2.44, "cell_Å": [[1.84, -9.56, 0.0], [8.279, 1.593, 0.0], [0.0, 0.0, 54.0]], "atoms_Å": ["Si 5.03 -3.81 2.10 held", "O 6.00 -2.67 2.70 held", "O 4.65 -4.84 3.29 held", "Si 3.38 -5.63 3.89 held", "O 7.54 -3.88 4.50", "O 2.67 -4.80 5.10", "Si 7.21 -4.92 5.71", "O 5.72 -4.73 6.32", "O 8.30 -4.72 6.90", "Si 5.06 -3.85 7.52", "O 6.17 -2.78 8.02", "O 9.30 -6.34 8.79", "Si 3.35 -5.65 9.25", "O 5.82 -4.74 1.00 held", "H 5.52 -5.67 1.01 held", "O 3.86 -2.91 1.44 held", "H 2.95 -3.18 1.19 held", "O 7.34 -6.06 10.50", "O 7.98 -3.58 9.94", "H 7.64 -4.51 10.09", "Si 5.95 -8.59 2.10 held", "O 6.92 -7.45 2.70 held", "O 3.73 -0.06 3.29 held", "Si 2.46 -0.85 3.89 held", "O 6.63 0.90 4.47", "O 1.79 -0.04 5.12", "Si 6.35 -0.09 5.73", "O 4.90 0.17 6.43", "O 7.49 0.21 6.86", "Si 5.99 -8.51 7.59", "O 6.96 -7.34 8.17", "O 8.27 -1.35 8.84", "Si 2.61 -0.85 9.43", "O 4.90 0.03 1.00 held", "H 4.60 -0.89 1.01 held", "O 4.78 -7.69 1.44 held", "H 3.87 -7.96 1.19 held", "O 6.10 -1.60 10.38", "H 5.14 -1.84 10.27", "O 6.69 1.12 10.16", "H 6.29 0.22 10.19", "Si 0.43 -2.22 2.10 held", "O 1.40 -1.08 2.70 held", "O 8.33 -1.65 3.29 held", "Si 7.06 -2.45 3.89 held", "O 2.96 -2.28 4.50", "O 6.40 -1.61 5.13", "Si 2.65 -3.30 5.73", "O 1.21 -3.01 6.43", "O 3.77 -3.10 6.89", "Si 0.50 -2.07 7.57", "O 1.53 -0.99 8.20", "O 4.66 -4.78 8.79", "Si 7.09 -2.37 9.30", "O 1.22 -3.15 1.00 held", "H 0.92 -4.08 1.01 held", "O 7.54 0.27 1.44 held", "H 6.63 0.01 1.19 held", "O 2.46 -4.71 10.30", "H 1.48 -4.86 10.21", "O 3.41 -2.23 9.83", "H 2.96 -3.09 10.06", "Si 1.35 -7.00 2.10 held", "O 2.32 -5.86 2.70 held", "O 9.25 -6.43 3.29 held", "Si 7.98 -7.23 3.89 held", "O 3.88 -7.05 4.51", "O 7.27 -6.43 5.11", "Si 3.57 -8.09 5.72", "O 2.06 -7.90 6.30", "O 4.65 -7.87 6.91", "Si 1.36 -7.02 7.48", "O 2.41 -5.87 7.94", "O 3.79 0.12 8.87", "Si 8.00 -7.11 9.42", "O 2.14 -7.93 1.00 held", "H 1.84 -8.86 1.01 held", "O 8.46 -4.51 1.44 held", "H 7.55 -4.77 1.19 held", "O 1.93 -0.23 10.79", "O 3.94 -7.00 9.92", "H 3.41 -7.77 10.22", "Si 1.76 -0.93 12.33", "C 3.42 -1.52 12.99", "C 0.63 -2.41 12.22", "C 0.98 0.28 13.54", "C 1.87 1.36 14.17", "C 1.20 2.11 15.32", "C 1.99 3.34 15.78", "C 1.22 4.25 16.74", "C 1.91 5.59 16.99", "C 1.04 6.57 17.77", "C 1.67 7.94 17.98", "C 0.77 8.92 18.73", "C 1.41 10.29 18.96", "C 0.51 11.26 19.73", "C 1.17 12.61 19.99", "C 0.27 13.58 20.75", "C 0.93 14.93 21.03", "C 0.01 15.93 21.73", "C 0.67 17.28 22.02", "C -0.28 18.28 22.69", "C 0.37 19.64 22.97", "H 4.25 -0.82 12.81", "H 3.69 -2.50 12.56", "H 3.33 -1.65 14.08", "H 0.67 -2.95 13.18", "H 0.95 -3.11 11.44", "H -0.42 -2.13 12.02", "H 0.59 -0.38 14.34", "H 0.09 0.73 13.07", "H 2.81 0.91 14.53", "H 2.16 2.09 13.39", "H 0.19 2.43 15.01", "H 1.04 1.41 16.18", "H 2.96 3.03 16.22", "H 2.24 3.93 14.88", "H 1.05 3.73 17.71", "H 0.22 4.44 16.32", "H 2.87 5.44 17.51", "H 2.17 6.05 16.01", "H 0.07 6.69 17.24", "H 0.78 6.13 18.76", "H 1.94 8.37 16.99", "H 2.63 7.83 18.53", "H 0.48 8.48 19.70", "H -0.18 9.05 18.16", "H 1.67 10.74 17.98", "H 2.36 10.16 19.50", "H -0.43 11.40 19.17", "H 0.22 10.80 20.70", "H 1.46 13.07 19.02", "H 2.11 12.46 20.55", "H -0.04 13.12 21.71", "H -0.66 13.75 20.18", "H 1.84 14.78 21.64", "H 1.28 15.37 20.08", "H -0.89 16.09 21.11", "H -0.36 15.49 22.68", "H 1.56 17.13 22.67", "H 1.05 17.71 21.08", "H -0.67 17.85 23.63", "H -1.16 18.43 22.03", "H -0.34 20.34 23.43", "H 0.74 20.10 22.04", "H 1.23 19.53 23.66", "Si 6.92 -5.91 12.14", "C 6.92 -7.62 12.88", "C 5.25 -5.08 12.21", "C 8.21 -4.80 12.95", "C 7.82 -4.24 14.34", "C 6.90 -2.99 14.31", "C 7.21 -2.04 15.47", "C 6.50 -0.69 15.42", "C 6.85 0.19 16.62", "C 6.30 1.61 16.57", "C 6.61 2.40 17.84", "C 6.19 3.87 17.79", "C 6.44 4.62 19.10", "C 6.07 6.10 19.03", "C 6.29 6.86 20.34", "C 5.92 8.34 20.23", "C 6.11 9.12 21.53", "C 5.75 10.60 21.39", "C 5.96 11.43 22.66", "C 5.53 12.89 22.50", "C 5.81 13.74 23.73", "H 7.91 -8.09 12.77", "H 6.18 -8.25 12.36", "H 6.67 -7.60 13.95", "H 5.24 -4.16 11.61", "H 5.01 -4.80 13.24", "H 4.45 -5.75 11.84", "H 8.45 -3.96 12.28", "H 9.14 -5.39 13.04", "H 7.36 -5.02 14.97", "H 8.75 -3.95 14.86", "H 7.02 -2.46 13.35", "H 5.84 -3.28 14.36", "H 6.98 -2.54 16.43", "H 8.31 -1.85 15.49", "H 5.40 -0.84 15.38", "H 6.77 -0.17 14.48", "H 6.50 -0.31 17.54", "H 7.96 0.24 16.71", "H 6.72 2.14 15.69", "H 5.20 1.58 16.41", "H 7.70 2.35 18.04", "H 6.13 1.91 18.70", "H 5.11 3.93 17.53", "H 6.73 4.38 16.97", "H 7.51 4.52 19.36", "H 5.88 4.13 19.91", "H 6.66 6.59 18.23", "H 5.01 6.20 18.72", "H 7.34 6.76 20.65", "H 5.69 6.38 21.14", "H 4.87 8.43 19.90", "H 6.53 8.80 19.43", "H 5.49 8.67 22.33", "H 7.16 9.03 21.87", "H 6.35 11.05 20.57", "H 4.70 10.69 21.06", "H 5.40 10.97 23.49", "H 7.03 11.39 22.95", "H 4.45 12.92 22.26", "H 6.05 13.32 21.62", "H 5.49 14.78 23.59", "H 6.89 13.76 23.96", "H 5.29 13.35 24.62"]}, "run_times": ["rev-vdW-DF2 relaxation of a molecule in VASP, with the learned potential PET-MAD-S choosing the steps, 4 runs (73 atoms): 922 to 1,133 s each on 32 vCPUs (AMD EPYC, Intel Xeon).", "single points of a molecule in VASP, in rev-vdW-DF2, optB88-vdW, BEEF-vdW (73 atoms): 814 s on 32 vCPUs (AMD EPYC).", "single points of a molecule in VASP, in r²SCAN+rVV10 (73 atoms): 543 s on 32 vCPUs (AMD EPYC).", "rev-vdW-DF2 relaxation of a molecule in VASP, with the learned potential PET-MAD-S choosing the steps (10 atoms): 458 s on 8 vCPUs (AMD EPYC).", "single points of a molecule in VASP, in rev-vdW-DF2, optB88-vdW, BEEF-vdW (10 atoms): 708 s on 8 vCPUs (AMD EPYC).", "single points of a molecule in VASP, in r²SCAN+rVV10 (10 atoms): 599 s on 8 vCPUs (AMD EPYC).", "search over packings with the learned potential PET-MAD-S and D3, 3 runs (189 to 231 atoms): 2,011 to 3,795 s each on 32 vCPUs (AMD EPYC).", "rev-vdW-DF2 relaxation in VASP, with the learned potential PET-MAD-S choosing the steps, 17 runs (63 to 231 atoms): 980 to 25,316 s each on 32 vCPUs (AMD EPYC, Intel Xeon).", "single points in VASP, in rev-vdW-DF2, optB88-vdW, BEEF-vdW, 6 runs (63 to 231 atoms): 737 to 1,723 s each on 32 vCPUs (AMD EPYC, Intel Xeon).", "single points in VASP, in r²SCAN+rVV10, 6 runs (63 to 231 atoms): 935 to 2,758 s each on 32 vCPUs (AMD EPYC, Intel Xeon).", "single points in VASP, in rev-vdW-DF2, with spin, 3 runs (189 to 231 atoms): 903 to 2,817 s each on 32 vCPUs (AMD EPYC, Intel Xeon)."]}